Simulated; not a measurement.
{"property": "energy of slip along a plane", "host": "InAs", "host_structure": "zinc-blende", "slip": "slip by 1/2[1 -1 0] on (1 1 1), in the shuffle set", "condition": "2×10²⁰ free holes per cm³", "series": ["The slip by 1/2[1 -1 0] on (1 1 1), in the shuffle set in zinc-blende InAs, by free carriers"], "definition": "It's the generalised stacking-fault energy: the excess over the perfect crystal, for each unit of area, as the crystal above a plane slips on that below. Its highest value is the unstable fault energy, and isn't a dislocation's Peierls barrier. On the straight path the atoms and the cell relax only along the normal. Its second half mirrors its first. On the free path they also relax sideways, at right angles to the vector. No atom relaxes along the vector, and the plane keeps its smallest cell, so a lower route may exist. The carriers have a uniform background of opposite charge in place of dopants, in the neutral crystal's lattice. The smearing weakens their binding, and a deep level can draw only on the carriers of this short cell.", "method": "r²SCAN, with plane waves and PAW, in a leaning periodic cell of 12 atoms with no vacuum, and one slip plane in its 21 Å. The learned potential PET-MAD mapped 165 shifts, up to 1.5 Å to either side of the straight path, in the unstrained neutral crystal. Its lowest route gave the free path's starts. The plane waves faded out smoothly about a cutoff of 390 eV, with Gaussian smearing of 0.1 eV, and energies are taken to zero width. It was relaxed on 9×9×1 (generalised) k-points, and its energy is on 19×19×2 (generalised). The DFT code's search for lower electronic states ran on each final structure, and included magnetic ones. HSE06, PBEsol and LDA repeated the highest points as single points on r²SCAN's structures, at 300, 300 and 300 eV. The structures were scaled by 0.996 for PBEsol and 0.986 for LDA, which brings the pure host to that functional's own volume. HSE06 took the coarser mesh, and its energies add r²SCAN's change from that to the finer one. There is no spin–orbit coupling, and no vibration or temperature. Neighbours are listed out to 3.23 Å, or to 1.22 times the nearest one's distance if that is more.", "known_errors": "The energy of slip hasn't been checked against measurements. Cells half as long again moved six curves' tops by 0.3% on average. A search on a wider grid, with about four times the points, found no lower unbroken path for any of 20 curves drawn at random. The effect of strain or of carriers hasn't been checked against measurements.", "doubts": ["Some of these results are doubtful; see the notes after them."], "geometry_r2SCAN": {"vector_in_the_printed_cells_ang": [2.16, -3.741, 0.0], "its_length_ang": 4.32, "gap_between_the_atomic_planes_ang": 2.645}, "straight_path": {"highest_energy_mJ_per_m2": {"r2SCAN": 866, "HSE06": 901, "PBEsol": 744, "LDA": 778}, "agreement": "The methods agree on the sign. They span 157, or 19% of their mean size.", "its_share_of_the_vector": 0.5, "steepest_slope_r2SCAN_GPa": 6.75, "curve_r2SCAN": {"share_of_the_vector": [0.062, 0.125, 0.188, 0.25, 0.312, 0.375, 0.438, 0.5], "energy_mJ_per_m2": [18.8, 75.4, 171, 304, 470, 651, 803, 866], "restoring_stress_GPa": [1.4, 2.81, 4.26, 5.61, 6.6, 6.51, 4.34, 0.0], "expansion_along_the_normal_ang": [0.0, -0.01, -0.02, -0.04, -0.04, -0.04, -0.03, -0.02], "shortest_distance_across_the_plane_ang": ["In–As 2.65", "In–As 2.66", "In–As 2.69", "In–As 2.73", "In–As 2.79", "In–As 2.89", "In–As 3.03", "In–As 3.20"]}, "at_the_highest_point_r2SCAN": {"on_the_coarser_mesh_mJ_per_m2": 865, "nearest_inequivalent_atoms": [{"element": "In", "height_ang": -4.8, "neighbours_ang": "3 As at 2.646, 1 As at 2.662", "bader_charge_e": 0.82}, {"element": "As", "height_ang": -2.14, "neighbours_ang": "1 In at 2.662, 3 In at 2.673", "bader_charge_e": -0.76}, {"element": "In", "height_ang": -1.18, "neighbours_ang": "3 As at 2.673, 2 As at 3.198", "bader_charge_e": 0.88}, {"element": "As", "height_ang": 1.18, "neighbours_ang": "3 In at 2.704, 2 In at 3.198", "bader_charge_e": -0.88}, {"element": "In", "height_ang": 2.22, "neighbours_ang": "1 As at 2.648, 3 As at 2.704", "bader_charge_e": 0.8}, {"element": "As", "height_ang": 4.87, "neighbours_ang": "4 In at 2.645", "bader_charge_e": -0.82}], "cell_ang": [[4.32, 0.0, 0.0], [2.16, 3.741, 0.0], [-1.08, 1.871, 21.142]], "atoms_ang": ["As 2.160 3.741 1.339", "In 2.160 1.247 2.218", "As 2.160 1.247 4.867", "In 4.320 2.494 5.749", "As 4.320 2.494 8.412", "In 2.160 3.741 9.373", "As 3.240 1.871 11.732", "In 1.080 3.118 12.775", "As 1.080 3.118 15.423", "In 3.240 4.365 16.302", "As 3.240 4.365 18.951", "In 3.240 1.871 19.833"]}}, "free_path": {"highest_energy_mJ_per_m2": {"r2SCAN": 775, "HSE06": 817, "PBEsol": 660, "LDA": 688}, "agreement": "The methods agree on the sign. They span 157, or 21% of their mean size.", "its_share_of_the_vector": 0.5, "curve_r2SCAN": {"share_of_the_vector": [0.062, 0.125, 0.188, 0.25, 0.312, 0.375, 0.438, 0.5, 0.562, 0.625, 0.688, 0.75, 0.812, 0.875, 0.938], "energy_mJ_per_m2": [18.7, 75.0, 168, 295, 447, 603, 727, 775, 727, 603, 447, 295, 168, 75.0, 18.7], "restoring_stress_GPa": [1.39, 2.78, 4.1, 5.24, 5.88, 5.44, 3.39, 0.0, -3.39, -5.44, -5.88, -5.24, -4.1, -2.78, -1.39], "expansion_along_the_normal_ang": [0.0, -0.01, -0.03, -0.05, -0.08, -0.11, -0.13, -0.13, -0.13, -0.11, -0.08, -0.05, -0.03, -0.01, 0.0], "move_to_the_side_ang": [-0.01, -0.05, -0.11, -0.17, -0.27, -0.42, -0.54, -0.58, -0.54, -0.42, -0.27, -0.17, -0.11, -0.05, -0.01], "shortest_distance_across_the_plane_ang": ["In–As 2.65", "In–As 2.66", "In–As 2.69", "In–As 2.72", "In–As 2.78", "In–As 2.87", "In–As 2.99", "In–As 3.15", "In–As 2.99", "In–As 2.87", "In–As 2.78", "In–As 2.72", "In–As 2.69", "In–As 2.66", "In–As 2.65"]}, "at_the_highest_point_r2SCAN": {"on_the_coarser_mesh_mJ_per_m2": 775, "nearest_inequivalent_atoms": [{"element": "In", "height_ang": -4.73, "neighbours_ang": "2 As at 2.644, 1 As at 2.651, 1 As at 2.657", "bader_charge_e": 0.83}, {"element": "As", "height_ang": -2.08, "neighbours_ang": "1 In at 2.626, 1 In at 2.657, 2 In at 2.692", "bader_charge_e": -0.77}, {"element": "In", "height_ang": -1.13, "neighbours_ang": "1 As at 2.626, 2 As at 2.692, 2 As at 3.153", "bader_charge_e": 0.89}, {"element": "As", "height_ang": 1.13, "neighbours_ang": "1 In at 2.657, 2 In at 2.736, 2 In at 3.153", "bader_charge_e": -0.9}, {"element": "In", "height_ang": 2.19, "neighbours_ang": "1 As at 2.645, 1 As at 2.657, 2 As at 2.736", "bader_charge_e": 0.81}, {"element": "As", "height_ang": 4.83, "neighbours_ang": "4 In at 2.645", "bader_charge_e": -0.82}], "cell_ang": [[4.32, 0.0, 0.0], [2.16, 3.741, 0.0], [-1.58, 1.582, 21.03]], "atoms_ang": ["As 2.311 3.828 1.394", "In 2.310 1.334 2.274", "As 2.338 1.350 4.921", "In 4.502 2.599 5.807", "As 4.330 2.500 8.457", "In 2.130 3.724 9.409", "As 2.839 1.639 11.666", "In 0.630 2.858 12.725", "As 0.733 2.917 15.367", "In 2.893 4.164 16.247", "As 2.893 4.165 18.894", "In 2.893 1.670 19.777"]}}, "perfect_crystal_r2SCAN": {"space_group": "F-43m (216)", "unstrained_cell_to_which_the_indices_refer": {"a_ang": 6.109, "b_ang": 6.109, "c_ang": 6.109, "alpha": 90.0, "beta": 90.0, "gamma": 90.0}, "bulk_modulus_at_fixed_shape_and_sites_GPa": 57, "unstrained_gap_eV": 0.09, "atoms": [{"element": "As", "neighbours_ang": "4 In at 2.645", "bader_charge_e": -0.84}, {"element": "In", "neighbours_ang": "4 As at 2.645", "bader_charge_e": 0.85}]}, "notes_on_the_results": {"doubts": ["In HSE06 the DFT code warned of gap_may_close. That is a numerical caution on a cell with little or no gap, and not a finding."]}, "run_times": ["r²SCAN relaxation of the perfect crystal, in the DFT code (2 atoms): 10 s on 8 vCPUs (AMD EPYC).", "a search of paths of slip on the learned potential PET-MAD (8 atoms): 21 s on 16 vCPUs (Intel Xeon).", "r²SCAN single points of the perfect crystal, in the DFT code (12 atoms): 61 s on 8 vCPUs (AMD EPYC).", "r²SCAN relaxations and single points along a slip, in the DFT code, 3 runs (12 atoms): 164 to 3,662 s each on 16 vCPUs (AMD EPYC 9755, Intel Xeon 6975P-C).", "HSE06 single points on r²SCAN's structures, in the DFT code (12 atoms): 225 s on 16 vCPUs (AMD EPYC).", "PBEsol search for the perfect crystal's volume, in the DFT code (2 atoms): 4 s on 8 vCPUs (AMD EPYC).", "PBEsol single points on r²SCAN's structures, in the DFT code (12 atoms): 191 s on 16 vCPUs (AMD EPYC 9755).", "LDA search for the perfect crystal's volume, in the DFT code (2 atoms): 4 s on 8 vCPUs (AMD EPYC).", "LDA single points on r²SCAN's structures, in the DFT code (12 atoms): 102 s on 16 vCPUs (AMD EPYC)."]}